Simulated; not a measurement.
{"material": "Cmcm CaAg(001) on F-43m ZnSe(110)", "family": "metals on semiconductors and insulators", "design": {"substrate": "ZnSe", "film": "CaAg", "fit": 1}, "method": "One abrupt interface between two stoichiometric slabs in vacuum, at 0 K, with the film strained to the substrate. Indices are on the axes of each space group's standard setting. Each crystal was relaxed beforehand in r²SCAN+rVV10 in VASP. The learned potential PET-MAD ranked its faces and endings, and with D3 chose the arrangement, and but for magnetic metals and some other magnets set the film's thinning and inner displacements and each slab's far face, which DFT holds as they are. r²SCAN+rVV10 in our DFT code (PAW, 480 eV, dipole correction) relaxed up to 6 Å on each side of the interface, and the same atoms of each slab alone, for up to three pairs of endings. The values are those of the pair with the highest work of separation less the cost of its two cuts, which is the potential's less what the bare slabs gain in DFT. Band edges are those of the unstrained bulk crystals in HSE06, plus any spin–orbit shift from r²SCAN in VASP, lined up by the atoms' potentials in each slab's middle, and followed to the interface along any field there.", "check_against_measurements": {"summary": "The barriers were compared with published measurements on 249 pairs, whatever face was measured and with a pair's two barriers related by its measured gap, and were 0.45 eV off for electrons and 0.53 for holes (root mean square), with the largest misses on wide gaps. Their differences between two substrates under one metal beat predicting none, though for electrons only narrowly without the gaps of over 5 eV, but those between two metals on one substrate didn't: they were 0.44 eV off against 0.38, though 70% of those measured at 0.2 eV or more had the right sign. The works were compared with those of 62 pairs, mostly from liquid drops on ceramics or glass and then raised by 28% (the median by which the solid metals' calculated surface energies exceed their liquids' measured surface tensions), and were 0.76 J/m² too high on average, most of all on nitrides, SiC and diamond, and their differences were worse than predicting none (1.04 against 0.54 J/m²). The dipole is unchecked. Where two metals' barriers were calculated to differ by 0.65 eV or more, the measured difference was typically a third of that, so a ranking of metals is the calculation's, and may not hold in real contacts. The 25 electron barriers that were calculated at 0.6 eV or less, with 1.5 eV or more for holes, were 0.5 eV too low on average. About a fifth of the library was added after this comparison: most of its magnets, ordered alloys and semimetals, every crystal of over 24 atoms, and those with Pr, Nd or a noble gas. Eleven electron barriers with those metals, seven of them Cr's, were then 0.77 eV off, or 0.43 without Cr on BN, which was 2.2 eV too low. Three more were stopped unfinished.", "properties": {"electron barrier": {"bar": "missed, with an error in a change of substrate of 0.63 eV, against a bar of 0.40 and 1.31 for predicting no change", "least_change_taken_as_resolved": "0.65 eV"}, "hole barrier": {"bar": "missed, with an error in a change of substrate of 0.80 eV, against a bar of 0.40 and 1.71 for predicting no change", "least_change_taken_as_resolved": "0.8 eV"}}, "failed": {"a barrier's change between two metals on one substrate": "an error of 0.44 eV, against a bar of 0.40 and 0.38 for predicting no change", "work of separation": "an error in a change of 1.04 J/m², against a bar of 0.45 and 0.54 for predicting no change"}}, "known_limit": "Against measurements of liquid metals on crystals with a gap, this method's works of separation did worse than predicting no change. They are those of ideal, clean faces, and can be many times the measured ones, above all on diamond, SiC and nitrides. Our DFT code often warns that a k-mesh, which is shifted off Γ, lacks the crystal's symmetry. For 107 bulk crystals with that warning, the HSE06 gaps were within 0.1 eV of VASP's. Its effect on the slabs is untested.", "warnings": ["Nothing tests how far the two crystals would react in time, or whether this interface could be grown. Other faces, endings or oxygen contents can give very different values."], "substrate": {"formula": "ZnSe", "space_group": "F-43m", "lattice_lengths_A": [5.645, 5.645, 5.645], "face": "(110)", "cells_in_the_ending": 1, "outer_planes_before_relaxing": "ZnSe, ZnSe at 2.0 Å", "on_the_relaxed_bare_face": "each element's outermost atom lies at a depth of 0.0 Å for Se and 0.6 Å for Zn", "hse06_gap_eV": 2.34, "r2scan_rvv10_gap_without_spin_orbit_coupling_eV": 1.87, "spin_orbit_coupling_included": true, "bare_ionisation_energy_eV": 6.18, "bare_electron_affinity_eV": 3.84}, "film": {"formula": "CaAg", "space_group": "Cmcm", "lattice_lengths_A": [3.979, 11.276, 4.695], "face": "(001)", "cells_in_the_ending": 1, "outer_planes_before_relaxing": "CaAg, CaAg at 2.3 Å", "on_the_relaxed_bare_face": "each element's outermost atom lies at a depth of 0.0 Å for Ca and 0.0 Å for Ag", "note": "The lattice lengths are the unstrained crystal's, and the bare levels the strained film's.", "bare_work_function_eV": 3.19}, "fit": "2 cells of CaAg(001) on 2 of ZnSe(110), with [100] along [1-10], in 45.1 Å² and 60 atoms; the film is strained by +0.3% and +0.1% in the plane and −0.4% along its normal", "values": {"electron_barrier_eV": 0.95, "hole_barrier_eV": 1.39, "work_of_separation_J_per_m2": 1.28, "shortest_distance_across_A": 2.63, "interface_dipole_eV": -1.6}, "standard_errors": {}, "definitions": {"electron_barrier_eV": "The substrate's conduction edge less the Fermi level.", "hole_barrier_eV": "The Fermi level less the substrate's valence edge.", "work_of_separation_J_per_m2": "The energy to part the interface into two relaxed slabs, with the film still strained.", "shortest_distance_across_A": "The shortest distance between an atom of the substrate and one of the film.", "interface_dipole_eV": "How far joining raises the film's levels against the substrate's, from where a common vacuum level puts them."}, "search": ["the learned potential PET-MAD, with D3's dispersion, relaxed 32 placings, and has a work of separation of 1.29 J/m² for this one", "ZnSe ends, before relaxing and in one cell of its face, in ZnSe, ZnSe at 2.0 Å", "CaAg ends, before relaxing and in one cell of its face, in CaAg, CaAg at 2.3 Å"], "other_endings": [], "bonding": "shortest distance across 2.63 Å (Ag–Zn, the film's atom first); contacts within 1.17 times their covalent radii and 0.7 Å of both atoms' shortest: Ag–Zn 8.9 per nm² at 2.63–2.74 Å, Ag–Se 4.4 per nm² at 2.82 Å, Ca–Se 8.9 per nm² at 2.82–2.95 Å, Ca–Zn 8.9 per nm² at 3.22–3.28 Å", "structure": {"cell_A": [[3.991, 0.0, 0.0], [0.0, 11.289, 0.0], [0.0, 0.0, 43.2]], "symbols": "Zn Se Zn Se Zn Se Zn Se Zn Se Zn Se Zn Se Zn Se Zn Se Zn Se Zn Se Zn Se Zn Se Zn Se Zn Se Zn Se Zn Se Zn Se Zn Se Zn Se Ca Ag Ca Ag Ca Ag Ca Ag Ca Ag Ca Ag Ca Ag Ca Ag Ca Ag Ca Ag", "substrate_atoms": 40, "positions_from_the_learned_potential_A": [[1.99, 3.24, 7.61], [3.99, 4.36, 6.98], [0.0, 11.28, 9.04], [2.0, 1.41, 9.15], [2.0, 2.83, 11.14], [0.0, 4.25, 11.1], [0.0, 0.0, 13.11], [2.0, 1.41, 13.11], [2.0, 2.82, 15.11], [0.0, 4.23, 15.11], [0.0, 0.0, 17.11], [2.0, 1.41, 17.11], [2.0, 2.82, 19.1], [0.0, 4.23, 19.1], [3.98, 11.28, 21.1], [1.98, 1.39, 21.07], [1.93, 2.84, 22.98], [3.91, 4.23, 23.13], [0.61, 10.85, 25.38], [2.32, 1.44, 24.96], [1.99, 8.88, 7.61], [3.99, 10.0, 6.98], [0.0, 5.63, 9.04], [2.0, 7.05, 9.15], [2.0, 8.48, 11.14], [0.0, 9.9, 11.1], [0.0, 5.64, 13.11], [2.0, 7.06, 13.11], [2.0, 8.47, 15.11], [0.0, 9.88, 15.11], [0.0, 5.64, 17.11], [2.0, 7.06, 17.11], [2.0, 8.47, 19.1], [0.0, 9.88, 19.1], [0.01, 5.64, 21.1], [2.02, 7.03, 21.07], [2.06, 8.48, 22.99], [0.08, 9.88, 23.14], [3.37, 5.2, 25.38], [1.65, 7.08, 24.96], [0.99, 2.36, 36.22], [0.99, 5.53, 36.21], [2.98, 4.84, 33.98], [2.99, 1.67, 33.99], [0.99, 2.43, 31.68], [0.99, 5.61, 31.68], [3.14, 4.83, 29.39], [2.8, 1.63, 29.33], [0.42, 2.45, 26.79], [1.29, 5.38, 27.17], [2.98, 8.0, 36.22], [2.98, 11.18, 36.21], [0.99, 10.49, 33.98], [0.99, 7.31, 33.99], [2.98, 8.07, 31.68], [2.98, 11.26, 31.68], [0.82, 10.48, 29.38], [1.17, 7.27, 29.33], [3.55, 8.09, 26.79], [2.68, 11.01, 27.17]], "relaxed_positions_A": [[1.99, 3.24, 7.61], [3.99, 4.36, 6.98], [0.0, 11.28, 9.04], [2.0, 1.41, 9.15], [2.0, 2.83, 11.14], [0.0, 4.25, 11.1], [0.0, 0.0, 13.11], [2.0, 1.41, 13.11], [2.0, 2.82, 15.11], [0.0, 4.23, 15.11], [0.0, 0.0, 17.11], [2.0, 1.41, 17.11], [2.0, 2.82, 19.1], [0.0, 4.23, 19.1], [3.97, 11.29, 21.11], [1.97, 1.39, 21.06], [1.93, 2.85, 23.0], [3.92, 4.25, 23.13], [0.63, 10.84, 25.39], [2.33, 1.44, 24.97], [1.99, 8.88, 7.61], [3.99, 10.0, 6.98], [0.0, 5.63, 9.04], [2.0, 7.05, 9.15], [2.0, 8.48, 11.14], [0.0, 9.9, 11.1], [0.0, 5.64, 13.11], [2.0, 7.06, 13.11], [2.0, 8.47, 15.11], [0.0, 9.88, 15.11], [0.0, 5.64, 17.11], [2.0, 7.06, 17.11], [2.0, 8.47, 19.1], [0.0, 9.88, 19.1], [0.02, 5.64, 21.11], [2.02, 7.04, 21.06], [2.06, 8.49, 23.0], [0.07, 9.89, 23.13], [3.35, 5.19, 25.39], [1.65, 7.09, 24.97], [0.99, 2.37, 36.25], [0.99, 5.54, 36.23], [2.99, 4.86, 34.01], [2.99, 1.68, 34.01], [0.99, 2.44, 31.71], [0.99, 5.62, 31.71], [3.15, 4.8, 29.39], [2.82, 1.58, 29.35], [0.43, 2.44, 26.8], [1.27, 5.37, 27.17], [2.98, 8.01, 36.25], [2.99, 11.19, 36.23], [0.99, 10.5, 34.01], [0.99, 7.33, 34.01], [2.99, 8.08, 31.71], [2.98, 11.27, 31.71], [0.83, 10.45, 29.39], [1.16, 7.22, 29.35], [3.55, 8.08, 26.8], [2.7, 11.01, 27.17]], "largest_force_eV_per_A": 0.031}, "run_times": ["structure search with the learned potential PET-MAD and D3 (60 atoms): 126 s on 16 vCPUs (AMD EPYC).", "r²SCAN+rVV10 potentials and edges of a bulk crystal in our DFT code (2 atoms): 5 s on 16 vCPUs (Intel Xeon).", "HSE06 band edges of a bulk crystal in our DFT code (2 atoms): 6 s on 16 vCPUs (AMD EPYC).", "r²SCAN+rVV10 relaxation of a slab in our DFT code, 2 runs (40 to 60 atoms): 40 to 94 s each on 16 vCPUs (Intel Xeon).", "r²SCAN+rVV10 single point of a slab in our DFT code, 2 runs (40 to 60 atoms): 124 to 131 s each on 16 vCPUs (Intel Xeon).", "r²SCAN+rVV10 relaxation of a slab in our DFT code (20 atoms): 50 s on 16 vCPUs (Intel Xeon).", "r²SCAN+rVV10 single point of a slab in our DFT code (20 atoms): 67 s on 16 vCPUs (Intel Xeon)."]}